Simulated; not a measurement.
{"material": "amorphous Ge₂₉Si₁₆Sb₈S₂₈.₇Te₁₈.₃", "family": "chalcogenide glasses", "design": {"Ge": 29, "As": 0, "Sb": 8, "Si": 16, "Ga": 0, "chalcogens": {"S": 61, "Te": 39}}, "nominal_atomic_percent": {"Ge": 29, "Si": 16, "Sb": 8, "S": 28.67, "Te": 18.33}, "method": "One small cell of this glass, which a learned potential quenched from the melt. r²SCAN-D3 in the DFT code relaxed the atoms without spin, in a cell whose volume the potential had set, and HSE06 was run on the result. A gap lies between a cell's highest filled and lowest empty levels at Γ. The gap without tail states leaves about four orbitals per hundred atoms out of each band. The formation energy is from the elements' crystals, with no correction. The quench is many orders of magnitude faster than any real melt's, and the glass has no hydrogen or pores, so a deposited film may be denser or lighter. This composition may crystallise or unmix when it is really melted. In tests r²SCAN-D3 lowered the potential's resting cells by 20 to 75 meV/atom, so the potential's structures are approximate.", "check_against_measurements": "None of these values has been checked against measurements.", "atoms_in_the_cell": {"Ge": 24, "S": 23, "Sb": 6, "Si": 13, "Te": 15}, "shows_crystalline_order": false, "formation_energy_ev_per_atom": -0.147, "r2scan_gap_ev": 0.705, "r2scan_gap_without_tail_states_ev": 1.423, "hse06_gap_ev": 0.973, "hse06_gap_without_tail_states_ev": 1.793, "relaxation": {"converged": true, "steps": 19, "energy_change_ev": -2.06, "largest_force_left_ev_per_angstrom": 0.042}, "structure_from_the_learned_potential": {"cubic_cell_side_angstrom": 13.439, "positions_angstrom": {"Ge": [[3.21, 12.052, 3.289], [0.786, 6.572, 8.807], [1.94, 9.922, 6.868], [7.944, 2.846, 2.101], [9.568, 1.18, 10.697], [4.24, 7.572, 9.713], [12.548, 12.17, 9.403], [11.284, 0.242, 12.302], [7.223, 12.667, 12.896], [1.063, 10.641, 9.101], [5.56, 13.094, 3.24], [5.576, 9.019, 1.038], [11.188, 10.838, 1.795], [2.749, 1.075, 9.528], [11.435, 3.401, 8.613], [8.695, 10.67, 12.472], [8.188, 6.408, 8.654], [5.378, 9.105, 4.888], [7.163, 0.565, 10.819], [1.729, 7.46, 6.667], [5.004, 1.854, 10.585], [6.568, 0.793, 1.268], [0.369, 2.242, 8.95], [11.955, 5.8, 8.283]], "S": [[4.715, 3.328, 3.408], [5.487, 4.081, 10.366], [3.222, 0.333, 7.418], [5.731, 3.832, 6.704], [1.781, 1.247, 4.394], [7.875, 7.317, 3.366], [1.784, 4.24, 2.359], [2.758, 12.55, 1.041], [10.042, 4.857, 3.065], [13.269, 9.803, 1.938], [12.376, 4.624, 0.393], [6.334, 0.761, 5.111], [10.0, 2.265, 7.193], [1.09, 1.897, 13.293], [11.082, 12.511, 7.694], [0.766, 10.973, 5.206], [3.821, 6.673, 6.166], [7.336, 4.863, 0.914], [2.085, 3.733, 6.602], [12.919, 0.693, 10.562], [9.94, 7.264, 0.443], [9.621, 2.425, 0.567], [12.354, 2.278, 2.647]], "Sb": [[10.688, 9.12, 7.456], [0.355, 8.493, 10.614], [5.193, 10.923, 12.586], [0.15, 7.027, 4.542], [6.96, 9.908, 10.519], [5.02, 6.617, 0.024]], "Si": [[8.77, 6.111, 1.842], [3.863, 4.807, 7.175], [5.061, 2.414, 5.28], [11.001, 3.573, 1.635], [3.816, 5.104, 9.522], [0.263, 3.238, 1.306], [9.406, 9.335, 0.871], [2.816, 2.446, 2.931], [2.789, 1.206, 0.966], [13.081, 9.557, 4.056], [7.584, 9.156, 2.312], [9.688, 0.527, 8.382], [2.968, 1.881, 6.041]], "Te": [[7.921, 8.738, 7.306], [2.733, 12.057, 10.557], [3.557, 9.319, 2.781], [7.386, 12.808, 8.479], [9.95, 3.719, 10.732], [4.812, 2.237, 13.287], [11.114, 6.671, 5.952], [10.502, 7.341, 9.906], [10.701, 10.295, 4.393], [1.496, 4.451, 10.427], [7.249, 11.103, 3.922], [6.668, 7.138, 11.08], [11.146, 11.081, 11.509], [4.396, 10.698, 6.759], [2.915, 8.207, 11.963]]}}, "structure_relaxed_by_dft": {"cubic_cell_side_angstrom": 13.439, "positions_angstrom": {"Ge": [[3.275, 11.818, 3.417], [0.49, 6.645, 8.735], [2.091, 9.829, 6.977], [8.336, 2.672, 2.497], [9.692, 1.405, 10.792], [3.463, 7.606, 9.844], [12.436, 12.165, 9.363], [11.685, 0.923, 12.24], [7.347, 12.68, 12.941], [0.991, 10.499, 9.14], [5.678, 12.908, 3.284], [5.765, 9.111, 0.75], [11.366, 10.759, 1.594], [2.272, 0.947, 9.973], [11.1, 3.618, 8.543], [8.946, 10.83, 12.377], [8.129, 6.319, 8.705], [5.534, 8.925, 4.854], [7.297, 0.86, 11.045], [1.723, 7.371, 6.69], [4.931, 1.744, 10.882], [6.883, 0.756, 1.46], [13.334, 2.487, 8.23], [11.606, 5.994, 8.133]], "S": [[4.789, 2.981, 3.61], [5.075, 4.081, 10.678], [2.539, 0.184, 7.734], [5.72, 3.584, 6.903], [1.838, 0.999, 4.431], [8.029, 7.453, 3.258], [1.993, 4.164, 2.415], [2.845, 12.407, 1.103], [10.457, 5.181, 2.744], [0.058, 9.883, 2.018], [12.677, 4.507, 0.136], [6.464, 0.498, 5.278], [9.728, 2.387, 7.151], [1.316, 1.838, 13.302], [10.792, 12.479, 7.82], [0.649, 10.892, 5.593], [3.836, 6.588, 6.255], [7.288, 4.569, 1.428], [2.165, 3.655, 6.364], [12.951, 0.933, 10.03], [9.281, 7.14, 13.428], [9.733, 2.469, 0.56], [12.49, 2.403, 2.646]], "Sb": [[10.529, 9.291, 7.102], [0.255, 8.447, 10.609], [5.319, 11.04, 12.349], [0.214, 7.073, 4.492], [7.234, 10.258, 10.344], [5.426, 6.693, 13.128]], "Si": [[8.731, 6.052, 1.78], [3.859, 4.647, 7.229], [5.049, 2.053, 5.535], [11.217, 3.64, 1.455], [3.586, 5.077, 9.531], [0.469, 3.216, 1.273], [9.639, 9.215, 0.663], [2.854, 2.3, 3.042], [2.903, 1.043, 1.074], [13.155, 9.648, 4.114], [7.758, 9.234, 2.054], [9.568, 0.719, 8.489], [2.864, 1.621, 6.225]], "Te": [[7.865, 8.472, 7.007], [2.159, 11.857, 11.001], [3.841, 9.222, 2.591], [7.206, 13.203, 8.622], [9.961, 4.0, 10.804], [4.978, 2.173, 0.156], [11.081, 6.836, 5.68], [10.341, 7.616, 9.797], [10.846, 10.602, 4.369], [1.127, 4.355, 10.014], [7.379, 10.917, 3.952], [6.367, 7.475, 10.545], [11.614, 11.596, 11.946], [4.472, 10.705, 6.621], [2.815, 7.603, 12.43]]}}, "run_times": ["a learned potential's quench at 0.5 K/ps in LAMMPS, 4 melts to a run, 4 runs (399 to 401 atoms): 6,040 to 7,192 s each on 4 vCPUs (AMD EPYC, Intel Xeon).", "a learned potential's quench of 6 small cells in LAMMPS (80 atoms): 229 s on 4 vCPUs (AMD EPYC).", "r²SCAN-D3 relaxation, 6 runs (77 to 82 atoms): 119 to 263 s each on 16 vCPUs (AMD EPYC, Intel Xeon).", "r²SCAN-D3 single point, 6 runs (77 to 82 atoms): 8 to 16 s each on 16 vCPUs (AMD EPYC).", "HSE06 single point, 6 runs (77 to 82 atoms): 24 to 45 s each on 16 vCPUs (AMD EPYC, Intel Xeon)."]}